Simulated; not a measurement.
{"formula": "UB12H12", "space_group": "P31c", "property": "Bader charges", "method": {"name": "r²SCAN, with Bader's analysis of the density", "program": "our DFT code", "known_error": "In our tests on over 100 crystals, our DFT code's and VASP's mean charges of an element differed by 0.01 e in the median, and by about 0.3 e at most, in perchlorates, where our DFT code's match a calculation with all the electrons."}, "notes": ["Sites are numbered by element in the order of the structure's list, and are given only where an element's atoms differ by 0.05 e or more.", "A Bader charge is not an oxidation state: in a salt it's usually smaller, and in an alloy it also counts how the atoms share the space.", "Our own script averages the atoms' charges, and gives any maximum of the density on a bond between two like atoms of a non-metal or metalloid to those atoms.", "The values leave out spin–orbit coupling.", "The remaining notes are on the crystal's structure and ground state.", "A partly filled 5f shell has several states in r²SCAN, and a calculation can end in one that is up to 0.1 eV per atom above the lowest, with another gap and another ranking of the magnetic orders.", "The ground state's moments on uranium are the spins alone, without the orbital moments that spin–orbit coupling brings. The real moments on uranium, and their order, may be quite different, or they may vanish.", "r²SCAN puts the filled 5f levels of uranium too high and the empty ones too low, so the real gap may be much wider than r²SCAN's.", "With spin–orbit coupling a gap in r²SCAN is usually too narrow, so it needn't be nearer the real one than the gap without.", "r²SCAN can choose the wrong magnetic order, or give one to a crystal that really has none."], "values": {"mean_charges_e": {"U": 1.72, "B": 0.49, "H": -0.63}, "charges_of_unlike_sites_e": {"B1": 0.46, "B2": 0.54, "B3": 0.47, "B4": 0.48}, "mean_basin_volumes_Å3": {"U": 22.3, "B": 6.5, "H": 9.8}}, "structure": {"cell": {"a": 6.894, "c": 11.209}, "sites": [["U", "2b", "1/3", "2/3", -0.0037], ["B", "6c", 0.0668, 0.468, 0.3406], ["B", "6c", 0.1322, 0.7329, 0.3976], ["B", "6c", 0.1686, 0.5421, 0.4874], ["B", "6c", 0.211, 0.7096, 0.2495], ["H", "6c", 0.0097, 0.7881, 0.9217], ["H", "6c", 0.0538, 0.4517, 0.5732], ["H", "6c", 0.1238, 0.7415, 0.1642], ["H", "6c", 0.1229, 0.4518, 0.8155]], "relaxed_in": "r²SCAN", "starting_structure": "a guess, made by putting other elements into another crystal's structure, and relaxing or resizing it with learned potentials"}, "ground_state": {"method": "r²SCAN", "program": "our DFT code", "energy_above_hull_meV_per_atom": 0, "magnetic_order": "antiferromagnetic"}, "notes_on_the_results": {"notes": ["The basins leave out 6% of the cell, where the density is under 0.001 electrons per bohr³."]}, "run_times": {"this_property": ["Our DFT code, r²SCAN single point with Bader charges (50 atoms, 144 k-points, spin-polarised): 63 s on 16 vCPUs (AMD EPYC)."]}}